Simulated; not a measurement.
{"series": "Adsorption of single atoms on Si(100)-(2×1), with one NH₂ and one H on each dimer, and every NH₂ on the same side of the row", "what_changes": "the element", "about": "These values are gathered from the members' own records, and the series may have further members that aren't given here. A pair of members is compared in the methods that have both. The methods disagree on it if two put it in opposite orders, each by more than any stated margin, and it's otherwise too close to tell if one is within that margin. Signs are counted likewise. A percentage is null where the mean size is within the margin. Agreement between methods doesn't show that they're right.", "quantities": [{"quantity": "adsorption energy, in eV", "methods_and_checks": ["Plane-wave PAW DFT, with one adsorbate in a periodic slab's cell. A learned potential proposed the poses, r²SCAN+rVV10 relaxed the best, and the other functionals took its lowest structure, which they relaxed again on metals and left as it was elsewhere, so another form may be lower in them. Each value is for the lowest structure found in which the adsorbate stays whole, counted from the clean slab and the free adsorbate, and is negative for binding. A member that reacted in every start, or in effect in its lowest structure, is missing. Reactions weren't searched for and no barrier was calculated, so a member with no remark on a lower product may be only metastable too. Members can also differ in their cell, as each one's coverage shows, and unlike surfaces in their slab's thickness and in how fully they're ended."], "members": [{"member": "H", "note": "0.8 per nm²; H bonded to the surface's N at 1.02 Å; on a denser k-mesh than usual; this state may have a partly filled band, so its energy may depend more than usual on the coverage; its class is unchecked against measurements; its own record has a doubt", "r²SCAN+rVV10": -1.48, "rev-vdW-DF2": -1.65, "RPBE-D3": -1.47}, {"member": "N", "note": "0.8 per nm²; N bonded to the surface's Si at 1.65 Å, with 1 Si–Si bond of the slab opened, reaching below the outermost atoms; its class is unchecked against measurements; its own record has a doubt", "r²SCAN+rVV10": -5.0, "rev-vdW-DF2": -5.3, "RPBE-D3": -5.0, "HSE06-D3": -4.8}, {"member": "F", "note": "0.8 per nm²; F bonded to the surface's Si at 1.62 Å, with 1 Si–Si bond of the slab opened, reaching below the outermost atoms; its class is unchecked against measurements", "r²SCAN+rVV10": -3.98, "rev-vdW-DF2": -4.06, "RPBE-D3": -3.76, "HSE06-D3": -3.76, "ωB97M-V": -3.84}, {"member": "Cl", "note": "0.8 per nm²; Cl bonded to the surface's Si at 2.12 Å, hydrogen-bonded, with 1 Si–Si bond of the slab opened; this state may have a partly filled band, so its energy may depend more than usual on the coverage; its class is unchecked against measurements; its own record has a doubt", "r²SCAN+rVV10": -2.28, "rev-vdW-DF2": -2.29, "RPBE-D3": -2.05, "HSE06-D3": -2.2}], "agreement": {"margin": 0.05, "all methods": {"on_each_member's_sign": {"agree": 4, "disagree": 0}, "on_each_pair's_order": {"agree": 6, "disagree": 0}}, "rev-vdW-DF2 against r²SCAN+rVV10": {"on_each_member's_sign": {"agree": 4, "disagree": 0}, "on_each_pair's_order": {"agree": 6, "disagree": 0}, "mean_difference": -0.14, "mean_absolute_difference_as_percent_of_the_mean_size": 4.4, "mean_absolute_difference_in_changes_between_members_as_percent_of_their_mean_size": 7.8}, "RPBE-D3 against r²SCAN+rVV10": {"on_each_member's_sign": {"agree": 4, "disagree": 0}, "on_each_pair's_order": {"agree": 6, "disagree": 0}, "mean_difference": 0.115, "mean_absolute_difference_as_percent_of_the_mean_size": 3.6, "mean_absolute_difference_in_changes_between_members_as_percent_of_their_mean_size": 7.3}, "HSE06-D3 against r²SCAN+rVV10": {"on_each_member's_sign": {"agree": 3, "disagree": 0}, "on_each_pair's_order": {"agree": 3, "disagree": 0}, "mean_difference": 0.167, "mean_absolute_difference_as_percent_of_the_mean_size": 4.4, "mean_absolute_difference_in_changes_between_members_as_percent_of_their_mean_size": 5.1}}}]}